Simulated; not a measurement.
{"formula": "Rb2FeTe3O12", "space_group": "R-3m", "property": "effective masses", "method": {"name": "r²SCAN without spin–orbit coupling or phonons, as the bare bands' conductivity masses, averaged over each edge's carriers at 300 K", "program": "The DFT code and BoltzTraP2 26.3.1", "known_error": "We have no test on magnets or on bands as narrow as its holes', whose masses depend strongly on the functional, and whose real carriers often hop as small polarons."}, "notes": ["A carrier's mass is the harmonic mean over directions.", "The distance to the next band is the least at one k-point, among the states within 0.1 eV of the edge.", "The masses are averaged over magnetic domains.", "The moments are held in their order, which a real crystal may have lost at 300 K. Another order, even of nearly the same energy, can halve or double a heavy mass.", "Values are capped at 50 mₑ. A heavier mass is only rough, and the interpolation's noise can make it far too light.", "The remaining notes are on the crystal's structure and ground state.", "r²SCAN can choose the wrong magnetic order, or give one to a crystal that really has none."], "caution": "Some of these results are doubtful; see the notes after them.", "values": {"electron_mass_mₑ": 1.7, "electron_masses_by_direction_mₑ": {"in the ab plane": 1.5, "along c": 2.4}, "electron_density_of_states_mass_mₑ": 1.6, "effective_density_of_conduction_states_at_300_K_per_cm3": 4.9e+19, "distance_to_the_next_conduction_band_of_its_spin_eV": 0.8, "hole_mass_mₑ": 4.5, "hole_masses_by_direction_mₑ": {"in the ab plane": 3.1, "along c": "over 50"}, "hole_density_of_states_mass_mₑ": 7.6, "effective_density_of_valence_states_at_300_K_per_cm3": 5.3e+20, "distance_to_the_next_valence_band_of_its_spin_eV": 0.68}, "structure": {"cell": {"a": 7.174, "c": 17.195}, "sites": [["Rb", "6c", 0, 0, 0.3694], ["Fe", "3a", 0, 0, 0], ["Te", "9d", 0.5, 0, 0.5], ["O", "18h", 0.1285, 0.8715, 0.939], ["O", "18h", 0.1314, 0.8686, 0.1939]], "relaxed_in": "r²SCAN", "starting_structure": "a guess, made by putting other elements into another crystal's structure, and relaxing or resizing it with learned potentials"}, "ground_state": {"method": "r²SCAN", "program": "dft", "energy_above_hull_meV_per_atom": 0, "magnetic_order": "antiferromagnetic"}, "notes_on_the_results": {"notes": ["Holes: 3.06 mₑ in the ab plane and 110 along c, with a harmonic mean of 4.53. Their density-of-states mass, with all bands and valleys, is 7.60 mₑ. At the edge's own wavevector, the next band of its spin lies 0.88 eV lower. Among the states within 0.1 eV of the edge, that vertical distance falls to about 0.68 eV.", "The gap of these bands, 0.27 eV, is well under HSE06's, 1.36, but HSE06 can overstate the gaps of such compounds, so either may be the nearer.", "The real crystal may be a metal, without these band edges.", "The magnetic cell is twice as large as the crystal's primitive cell. That folds the bands, so the next band can be the same one, brought from another wavevector.", "The remaining notes are on the crystal's structure and ground state.", "A distortion to a lower symmetry strains the crystal by up to 1.5% and shifts atoms by up to 0.06 Å, which is averaged out in the structure that is given.", "The ground state's band edges weren't searched for again with spin–orbit coupling, so its gap with that may be too wide.", "Without a U, the gap in r²SCAN of a compound with moments on an open d shell can be several times too narrow."]}, "run_times": {"this_property": ["r²SCAN single point with band energies, 5 runs (36 atoms, 75 k-points, spin-polarised): from 21 s (bands at 34 k-points) to 2.9 min (bands at 320 k-points) on 16 vCPUs, summing to 9.7 min.", "BoltzTraP2, band interpolation and Boltzmann transport (36 atoms, 4 bands, 409 irreducible k-points): 4 s on 4 vCPUs (Intel Xeon).", "Together these used 2.6 vCPU-hours."]}}